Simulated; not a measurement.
{"formula": "BaPtInSn2", "space_group": "Imm2", "property": "orbital make-up of the electronic states", "method": {"name": "r²SCAN, with Löwdin's projections of the states", "program": "our DFT code", "known_error": "In our tests on 61 crystals, our DFT code and VASP agreed within 0.05 eV on a centre and 1 point on a share nine times in ten, but another choice of orbitals often changes a share by 10 to 60% of itself, and typically moves a centre by 0.1 eV, or by 0.3 for an early metal's d and 0.7 for a metal's p."}, "notes": ["Our DFT code projects the states on free atoms' orbitals, made orthogonal by Löwdin's method, and our own script averages over energy, so counts and shares are approximate.", "A shell's centre is the mean energy of the middle 80% of its filled states, over all its element's atoms, and its marks are the means around their 10% and 90% points. Its count includes its share of the bonds, so a formally empty shell has one too.", "Energies are from the Fermi level, and states are counted down to −12 eV, or −17 for Ba 5p, In 5s, In 5p, Sn 5s and Sn 5p. A shell may have gaps between its marks, so its centre is a mean and needn't be a level. Weight in a distant band can pull a mark far out, and the centre too.", "Densities of states are of both spins, and are converged to about 5%, except beside narrow peaks and in dips. Those at the Fermi level are averaged over about 0.1 eV, so beside a steep edge they take in its tail.", "The rest of the states lies in shells that aren't named, such as most elements' outer s, or in no orbital, as between the atoms. Most metals' empty p shells aren't projected on, so their neighbours' counts and shares take in part of that weight.", "The empty d shell of Ba is projected on for the shares, and not for the counts.", "The d shell of Ba is wide enough to take in part of the neighbours' states, so its weight at the Fermi level can be too high.", "These states are calculated without spin–orbit coupling, which would split Ba 5p, In 5p, Pt 5d and Sn 5p."], "values": {"filled_shells": {"Ba 5p": {"electrons_per_atom": 6.0, "centre_eV": -13.73, "lower_mark_eV": -13.8, "upper_mark_eV": -13.2}, "Pt 5d": {"electrons_per_atom": 9.1, "centre_eV": -3.34, "lower_mark_eV": -4.6, "upper_mark_eV": -1.9}, "In 5s": {"electrons_per_atom": 1.3, "centre_eV": -5.32, "lower_mark_eV": -8.5, "upper_mark_eV": -1.3}, "In 5p": {"electrons_per_atom": 2.2, "centre_eV": -3.09, "lower_mark_eV": -8.7, "upper_mark_eV": -0.5}, "Sn 5s": {"electrons_per_atom": 1.5, "centre_eV": -7.22, "lower_mark_eV": -9.4, "upper_mark_eV": -2.4}, "Sn 5p": {"electrons_per_atom": 2.8, "centre_eV": -2.8, "lower_mark_eV": -6.9, "upper_mark_eV": -0.6}}, "states_at_the_fermi_level_per_eV_per_atom": 0.41, "mean_states_per_eV_per_atom_in_ranges_from_the_fermi_level": {"−1.5 to 0 eV": 0.5, "−0.3 to 0 eV": 0.43, "0 to 0.3 eV": 0.35, "0 to 1.5 eV": 0.31}, "shares_at_the_fermi_level_percent": {"Sn 5p": 37, "Ba 5d": 18, "In 5p": 17, "Pt 5d": 10, "In 5s": 6, "Sn 5s": 6, "the rest": 6}, "states_at_the_fermi_level_per_eV_per_atom_of_its_element": {"Ba 5d": 0.37, "Pt 5d": 0.21, "In 5s": 0.12, "In 5p": 0.35, "Sn 5s": 0.057, "Sn 5p": 0.39}}, "structure": {"cell": {"a": 4.819, "b": 4.938, "c": 11.388}, "sites": [["Ba", "2a", 0, 0, 0], ["Pt", "2a", 0, 0, 0.352], ["In", "2b", 0, 0.5, 0.2525], ["Sn", "2a", 0, 0, 0.5836], ["Sn", "2b", 0, 0.5, 0.7499]], "relaxed_in": "r²SCAN", "starting_structure": "a guess, made by putting other elements into another crystal's structure, and relaxing or resizing it with learned potentials"}, "ground_state": {"method": "r²SCAN", "program": "our DFT code", "energy_above_hull_meV_per_atom": 1, "magnetic_order": "none"}, "notes_on_the_results": {"notes": ["Within 1.5 eV of the Fermi level the density of states, per eV and atom and averaged over about 0.1 eV, is highest (0.57) at −1.20 eV. Within 1.5 eV of the Fermi level it is lowest (0.25) at +1.30 eV."]}, "run_times": {"this_property": ["Our DFT code, r²SCAN single point with density of states, 2 runs (5 atoms, 8×8×8 k-mesh, 15×15×15 k-mesh for the density of states): 31 to 38 s each on 16 vCPUs (AMD EPYC).", "Of these, the runs added for the analysis of the shells (methods run: r²SCAN) used 8.3 vCPU-minutes.", "Of these, the runs added for the analysis of the Fermi level (methods run: r²SCAN) used 10 vCPU-minutes.", "A calculation may also rest on runs that weren't added for it."]}}